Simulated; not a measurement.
{"formula": "Sc5BTe4", "space_group": "I4/m", "property": "orbital make-up of the electronic states", "method": {"name": "r²SCAN, with Löwdin's projections of the states", "program": "our DFT code", "known_error": "In our tests on 61 crystals, our DFT code and VASP agreed within 0.05 eV on a centre and 1 point on a share nine times in ten, but another choice of orbitals often changes a share by 10 to 60% of itself, and typically moves a centre by 0.1 eV, or by 0.3 for an early metal's d and 0.7 for a metal's p."}, "notes": ["Our DFT code projects the states on free atoms' orbitals, made orthogonal by Löwdin's method, and our own script averages over energy, so counts and shares are approximate.", "A shell's centre is the mean energy of the middle 80% of its filled states, over all its element's atoms, and its marks are the means around their 10% and 90% points. Its count includes its share of the bonds, so a formally empty shell has one too.", "Energies are from the Fermi level, and states are counted down to −17 eV. A shell may have gaps between its marks, so its centre is a mean and needn't be a level. Weight in a distant band can pull a mark far out, and the centre too.", "Densities of states are of both spins, and are converged to about 5%, except beside narrow peaks and in dips. Those at the Fermi level are averaged over about 0.1 eV, so beside a steep edge they take in its tail.", "The rest of the states lies in shells that aren't named, such as most elements' outer s, or in no orbital, as between the atoms. Most metals' empty p shells aren't projected on, so their neighbours' counts and shares take in part of that weight.", "The d shell of Sc is wide enough to take in part of the neighbours' states, so its weight in the filled states and at the Fermi level can be too high.", "These states are calculated without spin–orbit coupling, which would split Te 5p."], "caution": "The crystal's structure or ground state is in some doubt; see the notes after the results.", "structure": {"cell": {"a": 9.15, "c": 5.693}, "sites": [["Sc", "2a", 0, 0, 0], ["Sc", "8h", 0.2574, 0.4144, 0], ["B", "2b", 0, 0, 0.5], ["Te", "8h", 0.0917, 0.6939, 0]], "relaxed_in": "r²SCAN", "starting_structure": "a guess, made by putting other elements into a known structure and scaling its cell"}, "values": {"filled_shells": {"Sc 3d": {"electrons_per_atom": 1.8, "centre_eV": -2.51, "lower_mark_eV": -6.7, "upper_mark_eV": -0.3}, "B 2p": {"electrons_per_atom": 2.8, "centre_eV": -1.57, "lower_mark_eV": -3.2, "upper_mark_eV": -1.3}, "Te 5s": {"electrons_per_atom": 1.7, "centre_eV": -12.36, "lower_mark_eV": -12.9, "upper_mark_eV": -11.4}, "Te 5p": {"electrons_per_atom": 4.7, "centre_eV": -3.97, "lower_mark_eV": -5.4, "upper_mark_eV": -2.5}}, "states_at_the_fermi_level_per_eV_per_atom": 0.34, "mean_states_per_eV_per_atom_in_ranges_from_the_fermi_level": {"−1.5 to 0 eV": 0.34, "−0.3 to 0 eV": 0.42, "0 to 0.3 eV": 0.38, "0 to 1.5 eV": 0.97}, "shares_at_the_fermi_level_percent": {"Sc 3d": 90, "Te 5p": 3, "B 2p": 1, "the rest": 5}, "states_at_the_fermi_level_per_eV_per_atom_of_its_element": {"Sc 3d": 0.61, "B 2p": 0.043, "Te 5s": 0.002, "Te 5p": 0.03}}, "ground_state": {"method": "r²SCAN", "program": "our DFT code", "energy_above_hull_meV_per_atom": 54, "magnetic_order": "antiferromagnetic"}, "notes_on_the_results": {"notes": ["Within 1.5 eV of the Fermi level the density of states, per eV and atom and averaged over about 0.1 eV, is highest (1.97) at +1.40 eV. Unaveraged, it is under 0.002, as in a gap or a very light band, from about −1.02 to −0.82 eV.", "The remaining notes are on the crystal's structure and ground state.", "Only some starts reach its moments, and DFT often gives such a metal moments that the real one lacks, so this one's may not be real."]}, "run_times": {"this_property": ["Our DFT code, r²SCAN single point with density of states (20 atoms, 96 k-points, 588-point k-mesh for the density of states, spin-polarised): 3.4 min on 16 vCPUs (Intel Xeon)."]}}